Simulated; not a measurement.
{"property": "local vibrational modes of a defect", "host": "wurtzite AlN", "formula": "AlN", "defect": "Y on a site of Al paired with an interstitial N", "symbol": "Y_Al–N_i", "charge": "+3", "space_group_of_the_host": "P6_3mc", "series": ["Local modes of an interstitial N paired with another defect, in wurtzite AlN", "Local modes of Y_Al–N_i in wurtzite AlN, by charge", "Local modes of Y_Al–N_i(+3) across hosts"], "method": "Every value is calculated by DFT, and not measured, in the plane-wave PAW program VASP 6.6.1, and is in the meta-GGA r²SCAN unless it's under another method's name. The cell has 72 sites, on the lattice of r²SCAN in our DFT code, with one mean-value k-point, a cutoff of 500 eV and the PAW files Al, N_GW_new and Y_sv. Its charge has a uniform background, and its forces no correction for that. Each run began with a rough one in PBEsol, from neutral atoms, whose mismatch in charge can set off a BRMIX warning there. The form and spin that it starts from were the lowest at this charge in HSE06, in a search of many sites, shapes and spins in our DFT code, on an earlier build, in which this charge is stable for some Fermi levels. That leaves out states whose carrier spreads into the host's bands. Such a search misses a lower form in about 4% of cases. r²SCAN relaxed that start, and moved the light atom (N#1) by ±0.02 Å along three axes. The other force constants began as the perfect supercell's in r²SCAN, with guessed springs for new bonds. Those that a local mode needs were then calculated, by further moves along it, until at least 95% of it lay along calculated moves. That analysis is by our own code. To compare methods, the screened hybrid HSE06 and the GGAs PBEsol and RPBE were each set to relax the defect in that cell, and to move it there along the highest of those modes, up to three (only the highest of a degenerate set), allowing for a small change in their shape. All keep that one lattice. Each method's own would change its values. There is no dispersion term, spin–orbit coupling, temperature or zero-point expansion of the lattice.", "lab_check": "For modes of heavier atoms, r²SCAN passed a check against 45 measured lines in semiconductors, with none in an oxide. It found no mode for one. Its harmonic values of the rest were 2.0% off on average and 9% at worst, and its changes between defects in one host were 8% off, with the right sign in 269 of the 270 that were over 3%. HSE06 was about 2% off, and PBEsol and RPBE 3 to 4% too low. Over both H and heavier atoms, 45 isotope shifts were 4.6% off. Most of the measured lines were read in abstracts, reviews and tables, and no mode in a gap of the host's bands was among them.", "known_error": "In 95 defects in oxides, nitrides and other crystals with wide gaps, a cell of about twice this size changed local modes by 0.5% on average and 2.6% at most, but for one that relaxed otherwise. A 2×2×2 k-mesh changed those of about 120 defects by 0.2% on average and 3% at most. Harder PAW files at 950 eV changed 115 defects' modes by 0.5% on average and 7% at most. Moving every atom changed three defects' by at most 0.2%. A mode near a band's edge can count as local in one cell and not in another, and one can be missed if it's weakly localised, above all in a gap, or if it lies mostly on a displaced neighbour. Under 1,000 cm⁻¹ HSE06's values, which come from its forces, are now and then rough. ", "definitions": "A local mode here lies outside the perfect crystal's phonon bands (over 1% above their top, or in a gap and 2.5% clear of them), and has at least 30% of its kinetic energy on the light atoms and their neighbours. The defect's other atoms may have modes of their own, which are given apart, and only where they were calculated and lie over 2% above the bands. The point group is that of the atoms within about 3 Å of the defect, to 0.05 Å. Modes that it makes degenerate are given as one, at their mean, since the cell's shape and its k-points can split them, and can lower the point group too. Wavenumbers are harmonic unless they're called anharmonic, and are for each element's commonest isotope. Whether a mode shows in infrared absorption or Raman scattering isn't calculated. A light atom's force constants and own wavenumbers are with every other atom held, along its three principal axes, and aren't lines of a spectrum. Its quartiles are those of the wavenumbers among which its kinetic energy along that axis is shared once all atoms move. Inside the host's bands these are rough, since they rest mostly on the perfect crystal's force constants, and are no sharp lines. A small v is a vacancy.", "notes": ["In the search this charge was not stable in r²SCAN, so it may not occur in equilibrium.", "In the search r²SCAN preferred a somewhat different structure, so in r²SCAN this one may be metastable."], "structure_in_r²SCAN": {"shape": "One N lies between the sites, with 2 N at 1.25 to 1.42 Å, 1 Al at 1.89 Å and 1 Y at 2.74 Å. One Y lies on a 4-fold site of Al, with 6 N at 2.13 to 3.04 Å. Those two atoms are 2.74 Å apart. Of the host's other atoms, these have drawn together: N–Al from 3.08 to 2.24 Å. Of the host's other atoms, these have drawn apart: Al–N from 1.89 to 2.83 Å and Al–N from 1.90 to 2.91 Å.", "point_group": "C1", "atoms_Å": {"N#1": "0.000 0.000 0.000", "N#2": "0.295 -1.215 0.051", "N#3": "-0.141 0.547 -1.306", "Al#4": "-0.128 1.219 1.433", "Y#5": "-1.577 -1.913 1.161", "Al#6": "-0.045 -1.289 -1.917"}, "largest_force_left_eV/Å": 0.005}, "electrons_in_r²SCAN": {"net_spin_μB": 0, "least_gap_within_one_spin_at_the_k_point_eV": 1.83, "energies_of_other_net_spins_above_it_unrelaxed_eV": {"2 μB": 1.52}}, "top_of_the_host's_phonon_bands_in_r²SCAN": "898 cm⁻¹, from the force constants of a perfect cell of 160 sites. Those lack the long-range field of the longest longitudinal optical waves, which may lie higher, or in a gap. Without that field a gap among the optical bands can also close, and a mode in it then isn't listed.", "local_modes": [{"r²SCAN_wavenumber_cm⁻¹": 1518, "degeneracy": 1, "lies": "69% above the host's phonon bands", "motion": "It mainly stretches N#2–N#1.", "shares_of_its_kinetic_energy": {"N#1": 0.53, "N#2": 0.46}, "moves_for_a_longest_of_1": {"N#1": "-0.23 0.96 0.17", "N#2": "0.24 -0.89 0.01", "N#3": "0.01 -0.01 -0.09"}, "changes_of_bonds_with_those_moves": {"N#1–N#2": 1.9, "N#1–N#3": -0.15, "N#1–Al#4": -0.8, "N#1–Y#5": 0.46}, "direction_of_N#1's_move": "80° from the c axis", "isotopes_in_r²SCAN": [{"change": "¹⁵N in place of ¹⁴N at N#1", "wavenumber_cm⁻¹": 1491, "shift_cm⁻¹": -27.0}, {"change": "¹⁵N in place of ¹⁴N at N#2", "wavenumber_cm⁻¹": 1495, "shift_cm⁻¹": -23.0}], "by_method_cm⁻¹": {"r²SCAN": 1518, "HSE06": 1602, "PBEsol": 1485, "RPBE": 1474}, "methods'_range_as_%_of_their_mean": 8.4}, {"r²SCAN_wavenumber_cm⁻¹": 981, "degeneracy": 1, "lies": "9% above the host's phonon bands", "shares_of_its_kinetic_energy": {"N#1": 0.55, "N#3": 0.19, "N#2": 0.17, "Al#4": 0.03}, "moves_for_a_longest_of_1": {"N#1": "0.03 0.12 0.99", "N#2": "-0.13 0.32 -0.44", "N#3": "0.04 -0.37 -0.46", "Al#4": "0.02 -0.09 -0.13"}, "changes_of_bonds_with_those_moves": {"N#1–N#2": -0.29, "N#1–N#3": 1.15, "N#1–Al#4": -0.99, "N#1–Y#5": -0.32}, "direction_of_N#1's_move": "7° from the c axis", "isotopes_in_r²SCAN": [{"change": "¹⁵N in place of ¹⁴N at N#1", "wavenumber_cm⁻¹": 963, "shift_cm⁻¹": -17.9}], "by_method_cm⁻¹": {"r²SCAN": 981, "HSE06": 1040, "PBEsol": 973, "RPBE": 942}, "methods'_range_as_%_of_their_mean": 10.0}], "light_atoms_in_r²SCAN": [{"atom": "N#1", "neighbours_Å": {"N#2": 1.251, "N#3": 1.423, "Al#4": 1.885, "Y#5": 2.738}, "principal_axes": [{"axis": "-0.22 0.93 0.29", "force_constant_eV/Å²": 71.0, "own_wavenumber_cm⁻¹": 1174, "quartiles_cm⁻¹": [500, 1520, 1520]}, {"axis": "-0.14 0.27 -0.95", "force_constant_eV/Å²": 31.4, "own_wavenumber_cm⁻¹": 781, "quartiles_cm⁻¹": [360, 830, 980]}, {"axis": "0.97 0.25 -0.07", "force_constant_eV/Å²": 15.8, "own_wavenumber_cm⁻¹": 554, "quartiles_cm⁻¹": [500, 520, 570]}]}], "bonds_by_method_Å": {"N#1–N#2": {"r²SCAN": 1.251, "HSE06": 1.242, "PBEsol": 1.26, "RPBE": 1.261}}, "host_crystal": {"primitive_cell_Å": ["3.1071 0.0000 0.0000", "-1.5536 2.6908 0.0000", "0.0000 0.0000 4.9789"], "supercell_matrices": {"72 sites": [[-3, -1, -1], [3, 1, -1], [0, -3, 1]]}}, "run_times": ["r²SCAN relaxation, force constants and local modes, in VASP, in the small cell (73 atoms): 976 s on 16 vCPUs (Intel Xeon).", "HSE06 relaxation and displacements, in VASP, in the small cell (73 atoms): 1,729 s on 16 vCPUs (Intel Xeon).", "PBEsol relaxation and displacements, in VASP, in the small cell (73 atoms): 201 s on 16 vCPUs (Intel Xeon).", "RPBE relaxation and displacements, in VASP, in the small cell (73 atoms): 220 s on 16 vCPUs (Intel Xeon).", "r²SCAN single point at another spin, in VASP, in the small cell (73 atoms): 116 s on 16 vCPUs (AMD EPYC)."]}